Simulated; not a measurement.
{"formula": "La3NiGeS7", "space_group": "P1", "property": "orbital make-up of the electronic states", "method": {"name": "r²SCAN, with Löwdin's projections of the states", "program": "our DFT code", "known_error": "In our tests on 61 crystals, our DFT code and VASP agreed within 0.05 eV on a centre and 1 point on a share nine times in ten, but another choice of orbitals often changes a share by 10 to 60% of itself, and typically moves a centre by 0.1 eV, or by 0.3 for an early metal's d and 0.7 for a metal's p."}, "notes": ["Our DFT code projects the states on free atoms' orbitals, made orthogonal by Löwdin's method, and our own script averages over energy, so counts and shares are approximate.", "A shell's centre is the mean energy of the middle 80% of its filled states, over all its element's atoms, and its marks are the means around their 10% and 90% points. Its count includes its share of the bonds, so a formally empty shell has one too.", "Energies are from the valence-band top, and states are counted down to −12 eV, or −17 for La 5d, Ge 4s, Ge 4p and S 3p. A shell may have gaps between its marks, so its centre is a mean and needn't be a level. Weight in a distant band can pull a mark far out, and the centre too.", "The shares of the highest filled and the lowest empty state are means over any states that are degenerate with them. Those within 0.3 eV can differ, since a flatter band nearby can outweigh that state.", "The rest of the states lies in shells that aren't named, such as most elements' outer s, or in no orbital, as between the atoms. Most metals' empty p shells aren't projected on, so their neighbours' counts and shares take in part of that weight.", "The d shell of La is wide enough to take in part of the neighbours' states, so its weight in the filled states can be too high.", "The f shell of La is empty in the free atom, so its count is mixed in from other states, and its weight in the filled states depends much on the projection.", "r²SCAN puts the empty f levels of La too low, so their share of the lowest empty states can be too high.", "The remaining notes are on the crystal's structure and ground state.", "r²SCAN can choose the wrong magnetic order, or give one to a crystal that really has none."], "caution": "The crystal's structure or ground state is in some doubt; see the notes after the results.", "values": {"filled_shells": {"La 5d": {"electrons_per_atom": 1.7, "centre_eV": null, "lower_mark_eV": null, "upper_mark_eV": -1.5}, "La 4f": {"electrons_per_atom": 0.2, "centre_eV": -2.25, "lower_mark_eV": -4.0, "upper_mark_eV": -0.5}, "Ni 3d": {"electrons_per_atom": 8.7, "centre_eV": -1.8, "lower_mark_eV": -3.9, "upper_mark_eV": -0.4}, "Ge 4s": {"electrons_per_atom": 1.1, "centre_eV": -10.84, "lower_mark_eV": -14.7, "upper_mark_eV": -7.5}, "Ge 4p": {"electrons_per_atom": 2.1, "centre_eV": null, "lower_mark_eV": null, "upper_mark_eV": -3.7}, "S 3p": {"electrons_per_atom": 4.6, "centre_eV": -3.17, "lower_mark_eV": -5.2, "upper_mark_eV": -1.7}}, "shares_within_0.3_eV_of_the_valence_band_top_percent": {"Ni 3d": 60, "S 3p": 20, "La 5d": 13, "La 4f": 4, "the rest": 3}, "shares_within_0.3_eV_of_the_conduction_band_bottom_percent": {"Ni 3d": 62, "S 3p": 17, "La 5d": 12, "La 4f": 4, "the rest": 4}, "shares_of_the_highest_filled_state_percent": {"Ni 3d": 58, "S 3p": 21, "La 5d": 13, "La 4f": 4, "the rest": 3}, "shares_of_the_lowest_empty_state_percent": {"Ni 3d": 61, "S 3p": 16, "La 5d": 14, "La 4f": 4, "Ge 4s": 1, "the rest": 4}}, "structure": {"cell": {"a": 5.9, "b": 10.365, "c": 10.368, "alpha": 60.11, "beta": 89.91, "gamma": 89.92}, "sites": [["La", "1a", 0, 0, 0], ["La", "1a", 0, 0.8979, 0.5207], ["La", "1a", 0.4937, 0.5381, 0.747], ["La", "1a", 0.4951, 0.6458, 0.2336], ["La", "1a", 0.4977, 0.1291, 0.6435], ["La", "1a", 0.9994, 0.4174, 0.1039], ["Ni", "1a", 0.5653, 0.7673, 0.8746], ["Ni", "1a", 0.9905, 0.7728, 0.8752], ["Ge", "1a", 0.418, 0.1056, 0.2084], ["Ge", "1a", 0.9111, 0.4384, 0.5416], ["S", "1a", 0.0112, 0.6132, 0.7884], ["S", "1a", 0.0123, 0.6848, 0.1215], ["S", "1a", 0.013, 0.0182, 0.7149], ["S", "1a", 0.2683, 0.1864, 0.3525], ["S", "1a", 0.2702, 0.2492, 0.983], ["S", "1a", 0.2702, 0.8805, 0.2886], ["S", "1a", 0.2816, 0.4382, 0.5412], ["S", "1a", 0.5161, 0.9271, 0.9594], ["S", "1a", 0.517, 0.525, 0.0356], ["S", "1a", 0.5183, 0.8604, 0.6295], ["S", "1a", 0.7645, 0.358, 0.3971], ["S", "1a", 0.7642, 0.6637, 0.4616], ["S", "1a", 0.7652, 0.2937, 0.767], ["S", "1a", 0.7876, 0.1048, 0.2079]], "relaxed_in": "r²SCAN", "starting_structure": "a guess, made by putting other elements into another crystal's structure, and relaxing or resizing it with learned potentials"}, "ground_state": {"method": "r²SCAN", "program": "our DFT code", "energy_above_hull_meV_per_atom": 15, "magnetic_order": "antiferromagnetic"}, "notes_on_the_results": {"notes": ["Part of La 5d lies far down, among the s bands, which pull its lower mark down to −12.3 eV, and can pull its centre too, which comes out at −4.18 eV, so neither is given as a value.", "Part of Ge 4p lies far down, among the s bands, which pull its lower mark down to −13.2 eV, and can pull its centre too, which comes out at −7.25 eV, so neither is given as a value.", "The remaining notes are on the crystal's structure and ground state.", "The crystal's relaxation began in space group P6_3 with 24 atoms in the primitive cell, and didn't keep that symmetry.", "Without a U, the gap in r²SCAN of a compound with moments on an open d shell can be several times too narrow."]}, "run_times": {"this_property": ["Our DFT code, r²SCAN single point with density of states (48 atoms, 48 k-points, 294-point k-mesh for the density of states, spin-polarised): 34 min on 16 vCPUs (AMD EPYC)."]}}